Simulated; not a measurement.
{"series": "On FeCl₂(10-14), one Fe atom takes one py after another", "what_changes": "their number", "about": "These values are gathered from the members' own records, and the series may have further members that aren't given here. A pair of members is compared in the methods that have both. The methods disagree on it if two put it in opposite orders, each by more than any stated margin, and it's otherwise too close to tell if one is within that margin. Signs are counted likewise. A percentage is null where the mean size is within the margin. Agreement between methods doesn't show that they're right.", "quantities": [{"quantity": "the energy to take up the last ligand, in eV", "methods_and_checks": ["A model of a step in thermal atomic layer etching. Materials and reagents are varied systematically, so this pair needn't be a known or workable etch. Each value is the energy of its equation's right side less the left, so a large positive one is a very unfavourable step. What isn't in square brackets is a gas. Each gas is the one written molecule, though some would condense or form dimers, as those of Al and Ga do strongly. Plane-wave PAW DFT, with no zero-point terms. Learned potentials proposed the structures, r²SCAN+rVV10 converged them, and any other method is a single point on those. RPBE has no dispersion term, so can put a state that dispersion binds, as it does a large adsorbed molecule, far too high. This sort of step hasn't been checked against measurements on surfaces. With two or more ligands on the atom, one search alone can miss a far lower form. "], "members": [{"member": "1", "note": "[surface] + pyridine → [Fe with 1 py]. py is pyridine. HSE06-D3(BJ), RPBE and rev-vdW-DF2 are less sure here. Its own record lists a doubt.", "r²SCAN+rVV10": -1.25, "HSE06-D3(BJ)": -1.23, "rev-vdW-DF2": -1.11, "RPBE": -0.51}, {"member": "2", "note": "[Fe with 1 py] + pyridine → [Fe with 2 py]. With 2 py, a form with a ligand on a neighbouring atom may lie lower. With 2 py, the Fe atom has moved 2.1 Å from its site, and is already partly removed. py is pyridine. HSE06-D3(BJ), RPBE and rev-vdW-DF2 are less sure here. Its own record lists a doubt.", "r²SCAN+rVV10": -0.56, "HSE06-D3(BJ)": -0.42, "rev-vdW-DF2": -0.71, "RPBE": -0.09}], "agreement": {"margin": 0.03, "all methods but RPBE": {"on_each_member's_sign": {"agree": 2, "disagree": 0}, "on_each_pair's_order": {"agree": 1, "disagree": 0}}, "all methods": {"on_each_member's_sign": {"agree": 2, "disagree": 0}, "on_each_pair's_order": {"agree": 1, "disagree": 0}}, "HSE06-D3(BJ) against r²SCAN+rVV10": {"on_each_member's_sign": {"agree": 2, "disagree": 0}, "on_each_pair's_order": {"agree": 1, "disagree": 0}, "mean_difference": 0.08, "mean_absolute_difference_as_percent_of_the_mean_size": 8.8, "mean_absolute_difference_in_changes_between_members_as_percent_of_their_mean_size": 17.4}, "rev-vdW-DF2 against r²SCAN+rVV10": {"on_each_member's_sign": {"agree": 2, "disagree": 0}, "on_each_pair's_order": {"agree": 1, "disagree": 0}, "mean_difference": -0.005, "mean_absolute_difference_as_percent_of_the_mean_size": 16.0, "mean_absolute_difference_in_changes_between_members_as_percent_of_their_mean_size": 42.0}, "RPBE against r²SCAN+rVV10": {"on_each_member's_sign": {"agree": 2, "disagree": 0}, "on_each_pair's_order": {"agree": 1, "disagree": 0}, "mean_difference": 0.605, "mean_absolute_difference_as_percent_of_the_mean_size": 66.9, "mean_absolute_difference_in_changes_between_members_as_percent_of_their_mean_size": 39.1}}}, {"quantity": "the energy for the atom to leave with its ligands, in eV", "methods_and_checks": ["A model of a step in thermal atomic layer etching. Materials and reagents are varied systematically, so this pair needn't be a known or workable etch. Each value is the energy of its equation's right side less the left, so a large positive one is a very unfavourable step. What isn't in square brackets is a gas. Each gas is the one written molecule, though some would condense or form dimers, as those of Al and Ga do strongly. Plane-wave PAW DFT, with no zero-point terms. Learned potentials proposed the structures, r²SCAN+rVV10 converged them, and any other method is a single point on those. RPBE has no dispersion term, so can put a state that dispersion binds, as it does a large adsorbed molecule, far too high. This sort of step hasn't been checked against measurements on surfaces. With two or more ligands on the atom, one search alone can miss a far lower form. "], "members": [{"member": "1", "note": "[Fe with 1 py] → [vacancy] + FeCl₂(py). HSE06-D3(BJ), RPBE and rev-vdW-DF2 are less sure here. Its own record lists a doubt.", "r²SCAN+rVV10": 2.17, "HSE06-D3(BJ)": 3.38, "rev-vdW-DF2": 1.28, "RPBE": -0.29}, {"member": "2", "note": "[Fe with 2 py] → [vacancy] + FeCl₂(py)₂. With 2 py, a form with a ligand on a neighbouring atom may lie lower. With 2 py, the Fe atom has moved 2.1 Å from its site, and is already partly removed. HSE06-D3(BJ), RPBE and rev-vdW-DF2 are less sure here. Its own record lists a doubt.", "r²SCAN+rVV10": 1.57, "HSE06-D3(BJ)": 2.78, "rev-vdW-DF2": 0.89, "RPBE": -0.87}], "agreement": {"margin": 0.03, "all methods but RPBE": {"on_each_member's_sign": {"agree": 2, "disagree": 0}, "on_each_pair's_order": {"agree": 1, "disagree": 0}}, "all methods": {"on_each_member's_sign": {"agree": 0, "disagree": 2}, "on_each_pair's_order": {"agree": 1, "disagree": 0}}, "HSE06-D3(BJ) against r²SCAN+rVV10": {"on_each_member's_sign": {"agree": 2, "disagree": 0}, "on_each_pair's_order": {"agree": 1, "disagree": 0}, "mean_difference": 1.21, "mean_absolute_difference_as_percent_of_the_mean_size": 64.7, "mean_absolute_difference_in_changes_between_members_as_percent_of_their_mean_size": 0.0}, "rev-vdW-DF2 against r²SCAN+rVV10": {"on_each_member's_sign": {"agree": 2, "disagree": 0}, "on_each_pair's_order": {"agree": 1, "disagree": 0}, "mean_difference": -0.785, "mean_absolute_difference_as_percent_of_the_mean_size": 42.0, "mean_absolute_difference_in_changes_between_members_as_percent_of_their_mean_size": 35.0}, "RPBE against r²SCAN+rVV10": {"on_each_member's_sign": {"agree": 0, "disagree": 2}, "on_each_pair's_order": {"agree": 1, "disagree": 0}, "mean_difference": -2.45, "mean_absolute_difference_as_percent_of_the_mean_size": 131.0, "mean_absolute_difference_in_changes_between_members_as_percent_of_their_mean_size": 3.3}}}, {"quantity": "the energy of the whole removal from this site, in eV", "methods_and_checks": ["A model of a step in thermal atomic layer etching. Materials and reagents are varied systematically, so this pair needn't be a known or workable etch. Each value is the energy of its equation's right side less the left, so a large positive one is a very unfavourable step. What isn't in square brackets is a gas. Each gas is the one written molecule, though some would condense or form dimers, as those of Al and Ga do strongly. Plane-wave PAW DFT, with no zero-point terms. Learned potentials proposed the structures, r²SCAN+rVV10 converged them, and any other method is a single point on those. RPBE has no dispersion term, so can put a state that dispersion binds, as it does a large adsorbed molecule, far too high. This sort of step hasn't been checked against measurements on surfaces. With two or more ligands on the atom, one search alone can miss a far lower form. "], "members": [{"member": "1", "note": "[surface] + pyridine → [vacancy] + FeCl₂(py). HSE06-D3(BJ), RPBE and rev-vdW-DF2 are less sure here. Its own record lists a doubt.", "r²SCAN+rVV10": 0.92, "HSE06-D3(BJ)": 2.15, "rev-vdW-DF2": 0.17, "RPBE": -0.79}, {"member": "2", "note": "[surface] + 2 pyridine → [vacancy] + FeCl₂(py)₂. HSE06-D3(BJ), RPBE and rev-vdW-DF2 are less sure here. Its own record lists a doubt.", "r²SCAN+rVV10": -0.23, "HSE06-D3(BJ)": 1.13, "rev-vdW-DF2": -0.93, "RPBE": -1.46}], "agreement": {"margin": 0.03, "all methods but RPBE": {"on_each_member's_sign": {"agree": 1, "disagree": 1}, "on_each_pair's_order": {"agree": 1, "disagree": 0}}, "all methods": {"on_each_member's_sign": {"agree": 0, "disagree": 2}, "on_each_pair's_order": {"agree": 1, "disagree": 0}}, "HSE06-D3(BJ) against r²SCAN+rVV10": {"on_each_member's_sign": {"agree": 1, "disagree": 1}, "on_each_pair's_order": {"agree": 1, "disagree": 0}, "mean_difference": 1.29, "mean_absolute_difference_as_percent_of_the_mean_size": 225.2, "mean_absolute_difference_in_changes_between_members_as_percent_of_their_mean_size": 11.3}, "rev-vdW-DF2 against r²SCAN+rVV10": {"on_each_member's_sign": {"agree": 2, "disagree": 0}, "on_each_pair's_order": {"agree": 1, "disagree": 0}, "mean_difference": -0.725, "mean_absolute_difference_as_percent_of_the_mean_size": 126.1, "mean_absolute_difference_in_changes_between_members_as_percent_of_their_mean_size": 4.3}, "RPBE against r²SCAN+rVV10": {"on_each_member's_sign": {"agree": 1, "disagree": 1}, "on_each_pair's_order": {"agree": 1, "disagree": 0}, "mean_difference": -1.47, "mean_absolute_difference_as_percent_of_the_mean_size": 255.7, "mean_absolute_difference_in_changes_between_members_as_percent_of_their_mean_size": 41.7}}}, {"quantity": "the energy of the whole removal from the bulk crystal, in eV", "methods_and_checks": ["A model of a step in thermal atomic layer etching. Materials and reagents are varied systematically, so this pair needn't be a known or workable etch. Each value is the energy of its equation's right side less the left, so a large positive one is a very unfavourable step. What isn't in square brackets is a gas. Each gas is the one written molecule, though some would condense or form dimers, as those of Al and Ga do strongly. Plane-wave PAW DFT, with no zero-point terms. Learned potentials proposed the structures, r²SCAN+rVV10 converged them, and any other method is a single point on those. RPBE has no dispersion term, so can put a state that dispersion binds, as it does a large adsorbed molecule, far too high. This sort of step hasn't been checked against measurements on surfaces. With two or more ligands on the atom, one search alone can miss a far lower form. "], "members": [{"member": "1", "note": "[Fe's share of the crystal] + pyridine → FeCl₂(py). Its own record lists a doubt.", "r²SCAN+rVV10": 0.67, "HSE06-D3(BJ)": 0.86, "rev-vdW-DF2": 0.54, "RPBE": -0.3}, {"member": "2", "note": "[Fe's share of the crystal] + 2 pyridine → FeCl₂(py)₂. Its own record lists a doubt.", "r²SCAN+rVV10": -0.49, "HSE06-D3(BJ)": -0.16, "rev-vdW-DF2": -0.56, "RPBE": -0.97}], "agreement": {"margin": 0.03, "all methods but RPBE": {"on_each_member's_sign": {"agree": 2, "disagree": 0}, "on_each_pair's_order": {"agree": 1, "disagree": 0}}, "all methods": {"on_each_member's_sign": {"agree": 1, "disagree": 1}, "on_each_pair's_order": {"agree": 1, "disagree": 0}}, "HSE06-D3(BJ) against r²SCAN+rVV10": {"on_each_member's_sign": {"agree": 2, "disagree": 0}, "on_each_pair's_order": {"agree": 1, "disagree": 0}, "mean_difference": 0.26, "mean_absolute_difference_as_percent_of_the_mean_size": 44.8, "mean_absolute_difference_in_changes_between_members_as_percent_of_their_mean_size": 12.1}, "rev-vdW-DF2 against r²SCAN+rVV10": {"on_each_member's_sign": {"agree": 2, "disagree": 0}, "on_each_pair's_order": {"agree": 1, "disagree": 0}, "mean_difference": -0.1, "mean_absolute_difference_as_percent_of_the_mean_size": 17.2, "mean_absolute_difference_in_changes_between_members_as_percent_of_their_mean_size": 5.2}, "RPBE against r²SCAN+rVV10": {"on_each_member's_sign": {"agree": 1, "disagree": 1}, "on_each_pair's_order": {"agree": 1, "disagree": 0}, "mean_difference": -0.725, "mean_absolute_difference_as_percent_of_the_mean_size": 125.0, "mean_absolute_difference_in_changes_between_members_as_percent_of_their_mean_size": 42.2}}}]}